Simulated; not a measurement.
{"series": "Adsorption of oxidants on amorphous Ta₂O₅ with 4.7 OH per nm²", "what_changes": "the oxidant", "about": "These values are gathered from the members' own records, and the series may have further members that aren't given here. A pair of members is compared in the methods that have both. The methods disagree on it if two put it in opposite orders, each by more than any stated margin, and it's otherwise too close to tell if one is within that margin. Signs are counted likewise. A percentage is null where the mean size is within the margin. Agreement between methods doesn't show that they're right.", "quantities": [{"quantity": "adsorption energy, in eV", "methods_and_checks": ["Plane-wave PAW DFT, with one adsorbate in a periodic slab's cell. A learned potential proposed the poses, r²SCAN+rVV10 relaxed the best, and the other functionals took its lowest structure, which they relaxed again on metals and left as it was elsewhere, so another form may be lower in them. Each value is for the lowest structure found in which the adsorbate stays whole, counted from the clean slab and the free adsorbate, and is negative for binding. A member that reacted in every start, or in effect in its lowest structure, is missing. Reactions weren't searched for and no barrier was calculated, so a member with no remark on a lower product may be only metastable too. Members can also differ in their cell, as each one's coverage shows, and unlike surfaces in their slab's thickness and in how fully they're ended."], "members": [{"member": "H2O", "note": "0.8 per nm²; O bonded to the surface's Ta at 2.28 Å, reaching below the outermost atoms; counted from a metastable form of the clean slab; its class is unchecked against measurements", "r²SCAN+rVV10": -0.82, "rev-vdW-DF2": -0.7, "RPBE-D3": -0.65, "HSE06-D3": -0.71, "ωB97M-V": -0.81}, {"member": "O2", "note": "0.8 per nm²; no bond to the surface, reaching below the outermost atoms; counted from a metastable form of the clean slab; its class is unchecked against measurements", "r²SCAN+rVV10": -0.22, "rev-vdW-DF2": -0.16, "RPBE-D3": -0.16, "HSE06-D3": -0.18, "ωB97M-V": -0.21}, {"member": "O3", "note": "0.8 per nm²; hydrogen-bonded; counted from a metastable form of the clean slab; its class is unchecked against measurements; its own record has a doubt", "r²SCAN+rVV10": -0.48, "rev-vdW-DF2": -0.4, "RPBE-D3": -0.35, "HSE06-D3": -0.33}], "agreement": {"margin": 0.05, "all methods": {"on_each_member's_sign": {"agree": 3, "disagree": 0}, "on_each_pair's_order": {"agree": 3, "disagree": 0}}, "rev-vdW-DF2 against r²SCAN+rVV10": {"on_each_member's_sign": {"agree": 3, "disagree": 0}, "on_each_pair's_order": {"agree": 3, "disagree": 0}, "mean_difference": 0.0867, "mean_absolute_difference_as_percent_of_the_mean_size": 17.1, "mean_absolute_difference_in_changes_between_members_as_percent_of_their_mean_size": 10.0}, "RPBE-D3 against r²SCAN+rVV10": {"on_each_member's_sign": {"agree": 3, "disagree": 0}, "on_each_pair's_order": {"agree": 3, "disagree": 0}, "mean_difference": 0.12, "mean_absolute_difference_as_percent_of_the_mean_size": 23.7, "mean_absolute_difference_in_changes_between_members_as_percent_of_their_mean_size": 18.3}, "HSE06-D3 against r²SCAN+rVV10": {"on_each_member's_sign": {"agree": 3, "disagree": 0}, "on_each_pair's_order": {"agree": 3, "disagree": 0}, "mean_difference": 0.1, "mean_absolute_difference_as_percent_of_the_mean_size": 19.7, "mean_absolute_difference_in_changes_between_members_as_percent_of_their_mean_size": 18.3}, "ωB97M-V against r²SCAN+rVV10": {"on_each_member's_sign": {"agree": 2, "disagree": 0}, "on_each_pair's_order": {"agree": 1, "disagree": 0}, "mean_difference": 0.01, "mean_absolute_difference_as_percent_of_the_mean_size": 1.9, "mean_absolute_difference_in_changes_between_members_as_percent_of_their_mean_size": 0.0}}}]}